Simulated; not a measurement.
{"material": "Ia-3 La₂O₃(110) on Fd-3m Ge(110)", "family": "junctions of semiconductors and insulators", "design": {"substrate": "Ge", "film": "La2O3 Ia-3", "fit": 1}, "method": "One abrupt interface between two stoichiometric slabs in vacuum, at 0 K, with the film strained to the substrate. Indices are on the axes of each space group's standard setting. Each crystal was relaxed beforehand in r²SCAN+rVV10 in VASP. The learned potential PET-MAD ranked its faces and endings, and with D3 chose the arrangement, and but for magnetic metals and some other magnets set the film's thinning and inner displacements and each slab's far face, which DFT holds as they are. r²SCAN+rVV10 in our DFT code (PAW, 480 eV, dipole correction) relaxed up to 6 Å on each side of the interface, and the same atoms of each slab alone, for up to three pairs of endings. The values are those of the pair with the highest work of separation less the cost of its two cuts, which is the potential's less what the bare slabs gain in DFT. Band edges are those of the unstrained bulk crystals in HSE06, plus any spin–orbit shift from r²SCAN in VASP, lined up by the atoms' potentials in each slab's middle, and followed to the interface along any field there.", "check_against_measurements": {"summary": "The valence offsets were compared with published measurements on 103 pairs, whatever face was measured, and the conduction offsets on 40, many of them derived from measured gaps. They were 0.91 and 0.93 eV off (root mean square). Half of the valence offsets were within 0.38 eV, but 19 missed by over 1 eV, and the worst by 3.9 eV. Sorted afterwards, those with a face that is said to be made neutral by a partly filled plane, or with a warning of a field, did no better than predicting no change, and those with a gap of over 6 eV were about 1.2 eV off. The work and the dipole are unchecked. About a fifth of the library was added after this comparison: most of its magnets, ordered alloys and semimetals, every crystal of over 24 atoms, and those with Pr, Nd or a noble gas.", "properties": {"valence offset": {"bar": "missed, with a mean error in a change of 0.92 eV, against a bar of 0.35 and 1.76 for predicting no change", "least_change_taken_as_resolved": "0.95 eV"}, "conduction offset": {"bar": "missed, with a mean error in a change of 0.70 eV, against a bar of 0.35 and 1.42 for predicting no change", "least_change_taken_as_resolved": "0.95 eV"}}}, "known_limit": "Our DFT code often warns that a k-mesh, which is shifted off Γ, lacks the crystal's symmetry. For 107 bulk crystals with that warning, the HSE06 gaps were within 0.1 eV of VASP's. Its effect on the slabs is untested.", "warnings": ["Only those faces of La₂O₃ that have small cells were tried, so it may have one of lower energy.", "Nothing tests how far the two crystals would react in time, or whether this interface could be grown. Other faces, endings or oxygen contents can give very different values."], "caution": "Some of these results are doubtful; see the notes after them.", "substrate": {"formula": "Ge", "space_group": "Fd-3m", "lattice_lengths_A": [5.658, 5.658, 5.658], "face": "(110)", "cells_in_the_ending": 1, "outer_planes_before_relaxing": "Ge₂, Ge₂ at 2.0 Å", "hse06_gap_eV": 0.67, "r2scan_rvv10_gap_without_spin_orbit_coupling_eV": 0.44, "spin_orbit_coupling_included": true, "bare_ionisation_energy_eV": 4.5, "bare_electron_affinity_eV": 3.83}, "film": {"formula": "La2O3", "space_group": "Ia-3", "lattice_lengths_A": [11.335, 11.335, 11.335], "face": "(110)", "cells_in_the_ending": 1, "outer_planes_before_relaxing": "LaO₃, La₃O₃ at 0.4 Å, La₃O₄ at 2.2 Å, LaO₂ at 2.5 Å", "on_the_relaxed_bare_face": "each element's outermost atom lies at a depth of 0.0 Å for O and 0.1 Å for La", "note": "The lattice lengths are the unstrained crystal's, and the bare levels the strained film's.", "hse06_gap_eV": 4.91, "r2scan_rvv10_gap_without_spin_orbit_coupling_eV": 3.78, "spin_orbit_coupling_included": true, "bare_ionisation_energy_eV": 5.17, "bare_electron_affinity_eV": 0.26}, "fit": "1 cell of La₂O₃(110) on 4 of Ge(110), with [1-11] along [1-1-1], in 90.5 Å² and 196 atoms; the film is strained by −0.2% and −0.2% in the plane and +0.3% along its normal", "values": {"valence_offset_eV": -3.05, "conduction_offset_eV": 1.19, "work_of_separation_J_per_m2": 1.4, "shortest_distance_across_A": 1.85, "interface_dipole_eV": -2.38, "alignment": "straddling (type I), with the lower conduction edge in Ge and the higher valence edge in Ge"}, "standard_errors": {}, "definitions": {"valence_offset_eV": "The film's valence edge less the substrate's.", "conduction_offset_eV": "The film's conduction edge less the substrate's.", "work_of_separation_J_per_m2": "The energy to part the interface into two relaxed slabs, with the film still strained.", "shortest_distance_across_A": "The shortest distance between an atom of the substrate and one of the film.", "interface_dipole_eV": "How far joining raises the film's levels against the substrate's, from where a common vacuum level puts them."}, "search": ["the learned potential PET-MAD, with D3's dispersion, relaxed 32 placings of 2 pairs of endings, and has a work of separation of 1.44 J/m² for this one", "Ge ends, before relaxing and in one cell of its face, in Ge₂, Ge₂ at 2.0 Å", "La₂O₃ ends, before relaxing and in one cell of its face, in LaO₃, La₃O₃ at 0.4 Å, La₃O₄ at 2.2 Å, LaO₂ at 2.5 Å", "the far face of Ge, away from the interface, is capped with hydrogen, which the count of atoms includes"], "other_endings": ["in the same DFT with La₂O₃ ending in La₃O₄, LaO₂ at 0.4 Å, LaO₃ at 2.0 Å, La₃O₃ at 2.4 Å, which ranks 0.07 J/m² behind: valence offset −3.30 eV, conduction offset +0.94 eV, dipole −2.76 eV and work of separation 1.34 J/m², with a bare ionisation energy of 5.04 eV for La₂O₃ and O–Ge nearest across (its joined cell's furthest atom, of O, moved 0.96 Å; less sure, for states deep in a bare slab's gap)"], "bonding": "shortest distance across 1.85 Å (O–Ge, the film's atom first); contacts within 1.17 times their covalent radii and 0.7 Å of both atoms' shortest: O–Ge 3.3 per nm² at 1.85–1.87 Å, La–Ge 7.7 per nm² at 3.06–3.75 Å", "structure": {"cell_A": [[8.002, 5.658, 0.0], [-8.002, 5.658, 0.0], [0.0, 0.0, 56.0]], "symbols": "Ge Ge Ge Ge Ge Ge Ge Ge Ge Ge Ge Ge Ge Ge Ge Ge Ge Ge Ge Ge Ge Ge H H Ge Ge Ge Ge Ge Ge Ge Ge Ge Ge Ge Ge Ge Ge Ge Ge Ge Ge Ge Ge Ge Ge H H Ge Ge Ge Ge Ge Ge Ge Ge Ge Ge Ge Ge Ge Ge Ge Ge Ge Ge Ge Ge Ge Ge H H Ge Ge Ge Ge Ge Ge Ge Ge Ge Ge Ge Ge Ge Ge Ge Ge Ge Ge Ge Ge Ge Ge H H La O O O La La O O O La O La O O La La O O La O La O O O La La O O O La O La O O La La O O La O La O O O La La O O O La O La O O La La O O La O La O O O La La O O O La O La O O La La O O La O La O O O La La O O O La O La O O La La O O La O", "substrate_atoms": 96, "positions_from_the_learned_potential_A": [[-2.0, 9.89, 8.53], [4.0, 2.85, 8.53], [-4.0, 7.08, 10.5], [-2.0, 5.66, 10.5], [6.0, 4.25, 12.51], [-4.0, 8.49, 12.51], [-4.0, 7.07, 14.51], [6.0, 5.66, 14.51], [-2.0, 9.9, 16.51], [4.0, 2.83, 16.51], [-4.0, 7.07, 18.51], [-2.0, 5.66, 18.51], [-2.0, 9.9, 20.51], [4.0, 2.83, 20.51], [-4.0, 7.07, 22.51], [6.0, 5.66, 22.51], [5.99, 4.24, 24.51], [-4.0, 8.47, 24.54], [-3.99, 7.03, 26.54], [-1.98, 5.62, 26.53], [5.98, 4.33, 28.58], [4.02, 2.88, 28.52], [6.0, 5.14, 7.29], [-3.99, 7.6, 7.29], [2.0, 4.23, 8.53], [0.0, 2.85, 8.53], [0.0, 1.42, 10.5], [-6.0, 5.66, 10.5], [2.0, 4.25, 12.51], [0.0, 2.83, 12.51], [0.0, 1.41, 14.51], [2.0, 5.66, 14.51], [2.0, 4.24, 16.51], [0.0, 2.83, 16.51], [0.0, 1.41, 18.51], [-6.0, 5.66, 18.51], [2.0, 4.24, 20.51], [0.0, 2.83, 20.51], [-0.0, 1.41, 22.51], [2.0, 5.66, 22.51], [2.01, 4.25, 24.52], [-0.01, 2.84, 24.48], [-0.04, 1.43, 26.46], [-6.03, 5.69, 26.43], [1.93, 4.19, 28.64], [-0.05, 2.73, 28.51], [2.0, 5.14, 7.29], [0.01, 1.94, 7.29], [2.0, 9.89, 8.53], [0.0, 8.51, 8.53], [0.0, 7.08, 10.5], [2.0, 5.66, 10.5], [-6.0, 4.25, 12.51], [0.0, 8.49, 12.51], [-0.0, 7.07, 14.51], [-6.0, 5.66, 14.51], [2.0, 9.9, 16.51], [0.0, 8.49, 16.51], [-0.0, 7.07, 18.51], [2.0, 5.66, 18.51], [2.0, 9.9, 20.51], [0.0, 8.49, 20.51], [-0.0, 7.07, 22.51], [-6.0, 5.66, 22.51], [2.0, 9.89, 24.49], [0.0, 8.46, 24.55], [0.03, 7.04, 26.56], [2.01, 5.57, 26.6], [-6.04, 4.54, 28.54], [0.04, 8.71, 28.42], [-6.0, 5.14, 7.29], [0.01, 7.6, 7.29], [-2.0, 4.23, 8.53], [-4.0, 2.85, 8.53], [4.0, 7.08, 10.5], [6.0, 5.66, 10.5], [-2.0, 4.25, 12.51], [-4.0, 2.83, 12.51], [4.0, 7.07, 14.51], [-2.0, 5.66, 14.51], [-2.0, 4.24, 16.51], [-4.0, 2.83, 16.51], [4.0, 7.07, 18.51], [6.0, 5.66, 18.51], [-2.0, 4.24, 20.51], [-4.0, 2.83, 20.51], [4.0, 7.07, 22.51], [-2.0, 5.66, 22.51], [-2.01, 4.24, 24.5], [3.99, 8.45, 24.56], [3.98, 7.07, 26.62], [5.98, 5.63, 26.52], [-1.9, 4.37, 28.61], [-4.03, 3.18, 28.46], [-2.0, 5.14, 7.29], [4.01, 7.6, 7.29], [-0.29, 3.88, 48.71], [-1.84, 8.59, 48.62], [2.0, 7.85, 48.66], [-2.23, 5.17, 48.53], [-4.0, 3.55, 48.47], [4.01, 3.56, 48.5], [-5.63, 5.1, 48.22], [-1.78, 2.3, 48.31], [1.8, 2.86, 48.42], [0.33, 9.46, 48.3], [3.97, 5.24, 46.98], [-1.8, 6.73, 46.91], [0.14, 5.12, 46.83], [-0.14, 11.17, 46.68], [-6.06, 6.73, 46.68], [2.02, 6.69, 46.63], [-3.89, 7.92, 46.59], [3.88, 8.27, 46.35], [5.83, 6.7, 46.37], [0.13, 8.18, 46.34], [3.78, 3.88, 44.79], [-5.79, 5.16, 44.76], [-2.09, 5.61, 44.77], [1.71, 2.53, 44.65], [-0.0, 4.21, 44.6], [0.03, 9.86, 44.59], [-1.68, 2.52, 44.52], [2.12, 5.54, 44.46], [5.79, 5.12, 44.44], [-3.78, 3.92, 44.38], [-0.06, 8.17, 42.9], [-5.78, 6.73, 42.84], [-3.83, 8.3, 42.82], [3.86, 7.88, 42.7], [-1.99, 6.72, 42.61], [6.01, 6.73, 42.61], [-7.86, 5.57, 42.52], [-0.15, 5.14, 42.4], [1.79, 6.71, 42.38], [-3.93, 5.27, 42.31], [-0.21, 9.55, 40.83], [-1.79, 2.64, 40.75], [1.92, 2.21, 40.74], [5.7, 5.27, 40.67], [4.0, 3.56, 40.6], [-4.0, 3.58, 40.6], [2.3, 5.26, 40.53], [-1.9, 7.87, 40.46], [1.79, 8.29, 40.44], [0.22, 3.89, 40.37], [-4.06, 5.27, 38.89], [6.22, 6.72, 38.82], [0.16, 10.8, 38.8], [-0.14, 5.56, 38.68], [2.01, 6.72, 38.59], [-6.0, 6.72, 38.59], [4.14, 7.88, 38.51], [-4.15, 8.3, 38.37], [-2.21, 6.72, 38.36], [0.07, 2.51, 38.29], [-4.21, 3.89, 36.81], [2.22, 5.14, 36.74], [5.91, 5.57, 36.73], [1.71, 8.17, 36.66], [0.01, 9.87, 36.58], [0.01, 4.21, 36.58], [-1.7, 8.18, 36.51], [-5.91, 5.56, 36.44], [-2.21, 5.15, 36.42], [4.23, 3.89, 36.35], [-0.07, 2.49, 34.9], [2.23, 6.73, 34.78], [4.15, 8.31, 34.78], [-4.13, 7.89, 34.66], [5.99, 6.7, 34.55], [-1.99, 6.75, 34.59], [0.14, 5.59, 34.56], [-0.14, 10.75, 34.38], [-6.21, 6.73, 34.38], [4.08, 5.24, 34.33], [-0.23, 3.92, 32.84], [-1.79, 8.3, 32.65], [1.95, 7.94, 32.69], [-2.36, 5.31, 32.7], [-4.02, 3.63, 32.55], [4.04, 3.65, 32.54], [-5.67, 5.36, 32.49], [-2.0, 2.33, 32.49], [1.84, 2.72, 32.47], [0.22, 9.6, 32.31], [4.06, 5.6, 31.36], [-1.74, 6.67, 30.85], [0.22, 5.53, 31.33], [-0.21, 0.26, 31.29], [-6.18, 6.87, 30.71], [2.05, 6.63, 30.64], [-3.92, 7.71, 30.21], [3.88, 8.24, 30.23], [5.84, 6.78, 30.49], [0.11, 8.07, 30.16]], "relaxed_positions_A": [[-2.0, 9.89, 8.53], [4.0, 2.85, 8.53], [-4.0, 7.08, 10.5], [-2.0, 5.66, 10.5], [6.0, 4.25, 12.51], [-4.0, 8.49, 12.51], [-4.0, 7.07, 14.51], [6.0, 5.66, 14.51], [-2.0, 9.9, 16.51], [4.0, 2.83, 16.51], [-4.0, 7.07, 18.51], [-2.0, 5.66, 18.51], [-2.0, 9.9, 20.51], [4.0, 2.83, 20.51], [-4.0, 7.07, 22.51], [6.0, 5.66, 22.51], [6.01, 4.24, 24.49], [-3.98, 8.49, 24.53], [-4.0, 7.02, 26.48], [-1.98, 5.61, 26.51], [6.02, 4.29, 28.57], [4.08, 2.84, 28.53], [6.0, 5.14, 7.29], [-3.99, 7.6, 7.29], [2.0, 4.23, 8.53], [0.0, 2.85, 8.53], [0.0, 1.42, 10.5], [-6.0, 5.66, 10.5], [2.0, 4.25, 12.51], [0.0, 2.83, 12.51], [0.0, 1.41, 14.51], [2.0, 5.66, 14.51], [2.0, 4.24, 16.51], [0.0, 2.83, 16.51], [0.0, 1.41, 18.51], [-6.0, 5.66, 18.51], [2.0, 4.24, 20.51], [0.0, 2.83, 20.51], [0.0, 1.41, 22.51], [2.0, 5.66, 22.51], [2.0, 4.21, 24.49], [-0.03, 2.84, 24.5], [-0.01, 1.41, 26.47], [-6.02, 5.67, 26.43], [1.91, 3.92, 28.21], [-0.12, 2.73, 28.61], [2.0, 5.14, 7.29], [0.01, 1.94, 7.29], [2.0, 9.89, 8.53], [0.0, 8.51, 8.53], [0.0, 7.08, 10.5], [2.0, 5.66, 10.5], [-6.0, 4.25, 12.51], [0.0, 8.49, 12.51], [0.0, 7.07, 14.51], [-6.0, 5.66, 14.51], [2.0, 9.9, 16.51], [0.0, 8.49, 16.51], [0.0, 7.07, 18.51], [2.0, 5.66, 18.51], [2.0, 9.9, 20.51], [0.0, 8.49, 20.51], [0.0, 7.07, 22.51], [-6.0, 5.66, 22.51], [2.01, 9.88, 24.48], [0.01, 8.47, 24.53], [-0.01, 7.05, 26.55], [2.01, 5.65, 26.51], [-6.02, 4.51, 28.55], [0.06, 8.69, 28.4], [-6.0, 5.14, 7.29], [0.01, 7.6, 7.29], [-2.0, 4.23, 8.53], [-4.0, 2.85, 8.53], [4.0, 7.08, 10.5], [6.0, 5.66, 10.5], [-2.0, 4.25, 12.51], [-4.0, 2.83, 12.51], [4.0, 7.07, 14.51], [-2.0, 5.66, 14.51], [-2.0, 4.24, 16.51], [-4.0, 2.83, 16.51], [4.0, 7.07, 18.51], [6.0, 5.66, 18.51], [-2.0, 4.24, 20.51], [-4.0, 2.83, 20.51], [4.0, 7.07, 22.51], [-2.0, 5.66, 22.51], [-2.02, 4.24, 24.49], [4.0, 8.46, 24.55], [4.01, 7.06, 26.62], [5.99, 5.61, 26.52], [-1.95, 4.37, 28.6], [-4.04, 3.14, 28.44], [-2.0, 5.14, 7.29], [4.01, 7.6, 7.29], [-0.28, 3.83, 48.72], [-1.84, 8.54, 48.63], [2.0, 7.8, 48.67], [-2.23, 5.12, 48.54], [-3.99, 3.5, 48.48], [4.02, 3.51, 48.51], [-5.63, 5.04, 48.23], [-1.77, 2.25, 48.31], [1.81, 2.81, 48.43], [0.33, 9.41, 48.31], [3.97, 5.18, 46.99], [-1.79, 6.68, 46.92], [0.15, 5.07, 46.83], [-0.14, 11.12, 46.69], [-6.06, 6.68, 46.69], [2.03, 6.64, 46.64], [-3.89, 7.87, 46.6], [3.88, 8.22, 46.36], [5.83, 6.65, 46.38], [0.14, 8.13, 46.35], [3.78, 3.83, 44.8], [-5.78, 5.11, 44.77], [-2.08, 5.56, 44.78], [1.72, 2.48, 44.66], [0.0, 4.16, 44.6], [0.03, 9.81, 44.6], [-1.68, 2.47, 44.53], [2.12, 5.49, 44.46], [5.8, 5.07, 44.45], [-3.77, 3.87, 44.39], [-0.05, 8.12, 42.91], [-5.77, 6.68, 42.85], [-3.83, 8.25, 42.83], [3.87, 7.83, 42.7], [-1.99, 6.67, 42.62], [6.01, 6.68, 42.62], [-7.85, 5.52, 42.53], [-0.15, 5.09, 42.4], [1.8, 6.66, 42.39], [-3.93, 5.22, 42.32], [-0.21, 9.5, 40.84], [-1.78, 2.59, 40.76], [1.92, 2.16, 40.75], [5.71, 5.22, 40.68], [4.01, 3.51, 40.61], [-4.0, 3.53, 40.61], [2.31, 5.21, 40.54], [-1.9, 7.82, 40.47], [1.8, 8.24, 40.45], [0.23, 3.84, 40.38], [-4.06, 5.22, 38.9], [6.23, 6.67, 38.83], [0.17, 10.75, 38.81], [-0.13, 5.51, 38.69], [2.01, 6.67, 38.6], [-5.99, 6.67, 38.6], [4.15, 7.83, 38.52], [-4.15, 8.25, 38.38], [-2.21, 6.67, 38.37], [0.07, 2.46, 38.3], [-4.21, 3.84, 36.82], [2.22, 5.09, 36.74], [5.92, 5.52, 36.73], [1.71, 8.12, 36.66], [0.01, 9.82, 36.59], [0.01, 4.16, 36.59], [-1.69, 8.12, 36.52], [-5.9, 5.51, 36.45], [-2.2, 5.1, 36.43], [4.23, 3.84, 36.36], [-0.06, 2.43, 34.89], [2.24, 6.68, 34.79], [4.14, 8.26, 34.75], [-4.13, 7.83, 34.65], [6.0, 6.64, 34.54], [-1.99, 6.68, 34.6], [0.14, 5.53, 34.54], [-0.13, 10.68, 34.37], [-6.21, 6.66, 34.37], [4.07, 5.19, 34.31], [-0.24, 3.86, 32.83], [-1.78, 8.22, 32.63], [1.97, 7.82, 32.61], [-2.33, 5.25, 32.68], [-4.01, 3.54, 32.51], [4.04, 3.57, 32.56], [-5.67, 5.28, 32.47], [-2.0, 2.25, 32.46], [1.85, 2.65, 32.45], [0.24, 9.51, 32.3], [4.03, 5.46, 31.25], [-1.72, 6.61, 30.83], [0.23, 5.39, 31.21], [-0.21, 0.16, 31.25], [-6.18, 6.77, 30.7], [2.06, 6.53, 30.58], [-3.92, 7.65, 30.16], [3.87, 8.14, 30.18], [5.83, 6.69, 30.47], [0.12, 7.98, 30.11]], "largest_force_eV_per_A": 0.028}, "notes_on_the_results": {"warnings": ["Alone, the slab of Ge has states deep in its gap, as a face that isn't fully reconstructed does. Its bare levels, the dipole and the work may therefore be far from a real surface's, and so may the line-up where the crystals hardly bond."]}, "run_times": ["structure search with the learned potential PET-MAD and D3 (196 atoms): 309 s on 16 vCPUs (AMD EPYC).", "r²SCAN+rVV10 potentials and edges of a bulk crystal in our DFT code, 2 runs (2 to 40 atoms): 3 to 14 s each on 16 vCPUs (AMD EPYC).", "HSE06 band edges of a bulk crystal in our DFT code (2 atoms): 4 s on 16 vCPUs (AMD EPYC).", "HSE06 band edges of a bulk crystal in our DFT code (40 atoms): 18 s on 60 vCPUs (AMD EPYC).", "r²SCAN+rVV10 relaxation of a slab in our DFT code, 5 runs (96 to 196 atoms): 75 to 2,887 s each on 16 vCPUs (AMD EPYC, Intel Xeon).", "r²SCAN+rVV10 single point of a slab in our DFT code, 5 runs (96 to 196 atoms): 40 to 232 s each on 16 vCPUs (AMD EPYC)."]}